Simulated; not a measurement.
{"series": "Ordered monolayers: R = octyl; bare rutile GeO₂(110); 3.74 molecules per nm²", "what_changes": "the head", "about": "These values are gathered from the members' own records, and the series may have further members that aren't given here. A pair of members is compared in the methods that have both. The methods disagree on it if two put it in opposite orders, each by more than any stated margin, and it's otherwise too close to tell if one is within that margin. Signs are counted likewise. A percentage is null where the mean size is within the margin. Agreement between methods doesn't show that they're right.", "quantities": [{"quantity": "the energy of the equation, per molecule, in eV", "methods_and_checks": ["Plane-wave PAW DFT in VASP 6.6.1, at 0 K with no vibrations. rev-vdW-DF2 relaxed the structures, and r²SCAN+rVV10, optB88-vdW and BEEF-vdW are single points on those. These calculations missed our marks against measured monolayers, as their changes of work function are off by 69 to 87%, mostly too negative, and their energies are unchecked. A second, harder search of 55 random layers found a packing over 0.1 eV lower for 3 of them, by up to 0.3 eV (16%). It moved their changes of work function, which depend strongly on the packing, by about 0.14 eV (12%) on average, and by up to 1.6 eV."], "members": [{"member": "R–COOH → RCOO* + H*", "rev-vdW-DF2": -2.52, "r²SCAN+rVV10": -2.83, "optB88-vdW": -2.89, "BEEF-vdW": -1.99}, {"member": "R–NH₂ → RNH₂*", "rev-vdW-DF2": -2.12, "r²SCAN+rVV10": -2.32, "optB88-vdW": -2.45, "BEEF-vdW": -1.57}, {"member": "R–OH → RO* + H*", "note": "Protons moved as it relaxed. In each cell the molecules have given 1 to the face, where by the equation they give 2. The values are of the relaxed structure.", "rev-vdW-DF2": -2.03, "r²SCAN+rVV10": -2.23, "optB88-vdW": -2.35, "BEEF-vdW": -1.56}, {"member": "R–PO(OH)₂ → RPO₃H* + H*", "rev-vdW-DF2": -3.12, "r²SCAN+rVV10": -3.52, "optB88-vdW": -3.52, "BEEF-vdW": -2.26}, {"member": "R–SH → RS* + H*", "rev-vdW-DF2": -1.82, "r²SCAN+rVV10": -2.02, "optB88-vdW": -2.12, "BEEF-vdW": -1.2}, {"member": "R–SO₃H → RSO₃* + H*", "rev-vdW-DF2": -2.52, "r²SCAN+rVV10": -2.87, "optB88-vdW": -2.93, "BEEF-vdW": -1.94}], "agreement": {"margin": 0.1, "all methods": {"on_each_member's_sign": {"agree": 6, "disagree": 0}, "on_each_pair's_order": {"agree": 13, "disagree": 0, "too_close_to_tell": 2}}, "r²SCAN+rVV10 against rev-vdW-DF2": {"on_each_member's_sign": {"agree": 6, "disagree": 0}, "on_each_pair's_order": {"agree": 13, "disagree": 0, "too_close_to_tell": 2}, "mean_difference": -0.277, "mean_absolute_difference_as_percent_of_the_mean_size": 11.7, "mean_absolute_difference_in_changes_between_members_as_percent_of_their_mean_size": 18.6}, "optB88-vdW against rev-vdW-DF2": {"on_each_member's_sign": {"agree": 6, "disagree": 0}, "on_each_pair's_order": {"agree": 13, "disagree": 0, "too_close_to_tell": 2}, "mean_difference": -0.355, "mean_absolute_difference_as_percent_of_the_mean_size": 15.1, "mean_absolute_difference_in_changes_between_members_as_percent_of_their_mean_size": 9.9}, "BEEF-vdW against rev-vdW-DF2": {"on_each_member's_sign": {"agree": 6, "disagree": 0}, "on_each_pair's_order": {"agree": 13, "disagree": 0, "too_close_to_tell": 2}, "mean_difference": 0.602, "mean_absolute_difference_as_percent_of_the_mean_size": 25.5, "mean_absolute_difference_in_changes_between_members_as_percent_of_their_mean_size": 26.9}}}, {"quantity": "the change of work function, in eV", "methods_and_checks": ["Plane-wave PAW DFT in VASP 6.6.1, at 0 K with no vibrations. rev-vdW-DF2 relaxed the structures, and r²SCAN+rVV10, optB88-vdW and BEEF-vdW are single points on those. These calculations missed our marks against measured monolayers, as their changes of work function are off by 69 to 87%, mostly too negative, and their energies are unchecked. A second, harder search of 55 random layers found a packing over 0.1 eV lower for 3 of them, by up to 0.3 eV (16%). It moved their changes of work function, which depend strongly on the packing, by about 0.14 eV (12%) on average, and by up to 1.6 eV."], "members": [{"member": "R–COOH → RCOO* + H*", "rev-vdW-DF2": -2.5, "r²SCAN+rVV10": -2.57, "optB88-vdW": -2.5, "BEEF-vdW": -2.44}, {"member": "R–NH₂ → RNH₂*", "rev-vdW-DF2": -3.23, "r²SCAN+rVV10": -3.31, "optB88-vdW": -3.24, "BEEF-vdW": -3.24}, {"member": "R–OH → RO* + H*", "note": "Protons moved as it relaxed. In each cell the molecules have given 1 to the face, where by the equation they give 2. The values are of the relaxed structure.", "rev-vdW-DF2": -2.32, "r²SCAN+rVV10": -2.37, "optB88-vdW": -2.32, "BEEF-vdW": -2.28}, {"member": "R–PO(OH)₂ → RPO₃H* + H*", "rev-vdW-DF2": -2.1, "r²SCAN+rVV10": -2.15, "optB88-vdW": -2.1, "BEEF-vdW": -2.06}, {"member": "R–SH → RS* + H*", "rev-vdW-DF2": -1.83, "r²SCAN+rVV10": -1.84, "optB88-vdW": -1.83, "BEEF-vdW": -1.78}, {"member": "R–SO₃H → RSO₃* + H*", "rev-vdW-DF2": -1.57, "r²SCAN+rVV10": -1.6, "optB88-vdW": -1.57, "BEEF-vdW": -1.5}], "agreement": {"margin": 0.3, "all methods": {"on_each_member's_sign": {"agree": 6, "disagree": 0}, "on_each_pair's_order": {"agree": 11, "disagree": 0, "too_close_to_tell": 4}}, "r²SCAN+rVV10 against rev-vdW-DF2": {"on_each_member's_sign": {"agree": 6, "disagree": 0}, "on_each_pair's_order": {"agree": 11, "disagree": 0, "too_close_to_tell": 4}, "mean_difference": -0.0483, "mean_absolute_difference_as_percent_of_the_mean_size": 2.1, "mean_absolute_difference_in_changes_between_members_as_percent_of_their_mean_size": 4.5}, "optB88-vdW against rev-vdW-DF2": {"on_each_member's_sign": {"agree": 6, "disagree": 0}, "on_each_pair's_order": {"agree": 11, "disagree": 0, "too_close_to_tell": 4}, "mean_difference": -0.00167, "mean_absolute_difference_as_percent_of_the_mean_size": 0.1, "mean_absolute_difference_in_changes_between_members_as_percent_of_their_mean_size": 0.5}, "BEEF-vdW against rev-vdW-DF2": {"on_each_member's_sign": {"agree": 6, "disagree": 0}, "on_each_pair's_order": {"agree": 11, "disagree": 0, "too_close_to_tell": 4}, "mean_difference": 0.0417, "mean_absolute_difference_as_percent_of_the_mean_size": 2.0, "mean_absolute_difference_in_changes_between_members_as_percent_of_their_mean_size": 4.5}}}]}